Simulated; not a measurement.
{"formula": "KMgVO4", "space_group": "R-3", "property": "band gap", "method": {"name": "HSE06, without phonons or spin–orbit coupling, but for the values that name the coupling", "program": "dft"}, "notes": ["HSE06's band edges were sought on its k-mesh, at points where the ground state's bands lie at or near their edges, and where its own levels pointed to a narrower gap. So a place that symmetry doesn't fix is usually taken from those bands, and is only rough.", "Coordinates of k are in the reciprocal axes of the conventional cell."], "structure": {"cell": {"a": 5.081, "c": 28.534}, "sites": [["K", "6c", 0, 0, 0.2132], ["Mg", "6c", 0, 0, 0.3359], ["V", "6c", 0, 0, 0.0605], ["O", "6c", 0, 0, 0.1194], ["O", "18f", 0.0065, 0.3482, 0.6254]], "relaxed_in": "r²SCAN", "starting_structure": "a guess, made by putting other elements into another crystal's structure, and relaxing or resizing it with learned potentials"}, "values": {"band_gap_eV": 5.44, "gap_type": "indirect, but nearly direct", "valence_top_at": "near k = (0.4, −0.19, 0.94)", "conduction_bottom_at": "near k = (0.38, 0.25, 0.5)", "least_direct_gap_eV": 5.46, "least_direct_gap_at": "near k = (0.61, −0.28, 0.68)", "band_gap_with_spin_orbit_eV": 5.43}, "ground_state": {"method": "r²SCAN", "program": "dft", "energy_above_hull_meV_per_atom": 0, "band_gap_eV": 4.18, "magnetic_order": "none"}, "notes_on_the_results": {"notes": ["The gap with spin–orbit coupling is HSE06's, less the 0.01 eV that the coupling takes from the gap in r²SCAN on this structure."], "on_the_method": {"known_error": "In our tests on 35 oxides of early transition metals to which it gave over 4 eV, HSE06's gap was always wider than the measured one, mostly an edge of absorption, by 1.0 eV on average."}}, "run_times": {"this_property": ["HSE06 single point with band energies (14 atoms, 32 k-points, bands at 3 k-points): 11 s on 16 vCPUs (AMD EPYC).", "r²SCAN+SOC single point with band energies (14 atoms, 49 k-points, with a search for the band edges over many further k-points): 13 s on 16 vCPUs (Intel Xeon).", "Together these used 6.4 vCPU-minutes.", "Of these, the runs added for a study of the band edges with spin–orbit coupling (methods run: r²SCAN+SOC) used 3.5 vCPU-minutes.", "A calculation may also rest on runs that weren't added for it."]}}